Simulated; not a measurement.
{"material": "R-3m Ba₃As₂O₈(01-12) on Ia-3 La₂O₃(110)", "family": "junctions of semiconductors and insulators", "design": {"substrate": "La2O3 Ia-3", "film": "Ba3As2O8", "fit": 1}, "method": "One abrupt interface between two stoichiometric slabs in vacuum, at 0 K, with the film strained to the substrate. Indices are on the axes of each space group's standard setting. Each crystal was relaxed beforehand in r²SCAN+rVV10 in VASP. The learned potential PET-MAD ranked its faces and endings, and with D3 chose the arrangement, and but for magnetic metals and some other magnets set the film's thinning and inner displacements and each slab's far face, which DFT holds as they are. r²SCAN+rVV10 in our DFT code (PAW, 480 eV, dipole correction) relaxed up to 6 Å on each side of the interface, and the same atoms of each slab alone, for up to three pairs of endings. The values are those of the pair with the highest work of separation less the cost of its two cuts, which is the potential's less what the bare slabs gain in DFT. Band edges are those of the unstrained bulk crystals in HSE06, plus any spin–orbit shift from r²SCAN in VASP, lined up by the atoms' potentials in each slab's middle, and followed to the interface along any field there.", "check_against_measurements": {"summary": "The valence offsets were compared with published measurements on 103 pairs, whatever face was measured, and the conduction offsets on 40, many of them derived from measured gaps. They were 0.91 and 0.93 eV off (root mean square). Half of the valence offsets were within 0.38 eV, but 19 missed by over 1 eV, and the worst by 3.9 eV. Sorted afterwards, those with a face that is said to be made neutral by a partly filled plane, or with a warning of a field, did no better than predicting no change, and those with a gap of over 6 eV were about 1.2 eV off. The work and the dipole are unchecked. About a fifth of the library was added after this comparison: most of its magnets, ordered alloys and semimetals, every crystal of over 24 atoms, and those with Pr, Nd or a noble gas.", "properties": {"valence offset": {"bar": "missed, with a mean error in a change of 0.92 eV, against a bar of 0.35 and 1.76 for predicting no change", "least_change_taken_as_resolved": "0.95 eV"}, "conduction offset": {"bar": "missed, with a mean error in a change of 0.70 eV, against a bar of 0.35 and 1.42 for predicting no change", "least_change_taken_as_resolved": "0.95 eV"}}}, "known_limit": "Our DFT code often warns that a k-mesh, which is shifted off Γ, lacks the crystal's symmetry. For 107 bulk crystals with that warning, the HSE06 gaps were within 0.1 eV of VASP's. Its effect on the slabs is untested.", "warnings": ["Only those faces of La₂O₃ that have small cells were tried, so it may have one of lower energy.", "Nothing tests how far the two crystals would react in time, or whether this interface could be grown. Other faces, endings or oxygen contents can give very different values."], "substrate": {"formula": "La2O3", "space_group": "Ia-3", "lattice_lengths_A": [11.335, 11.335, 11.335], "face": "(110)", "cells_in_the_ending": 1, "outer_planes_before_relaxing": "La₃O₄, LaO₂ at 0.4 Å, LaO₃ at 2.0 Å, La₃O₃ at 2.4 Å", "on_the_relaxed_bare_face": "each element's outermost atom lies at a depth of 0.0 Å for La and 0.0 Å for O", "hse06_gap_eV": 4.91, "r2scan_rvv10_gap_without_spin_orbit_coupling_eV": 3.78, "spin_orbit_coupling_included": true, "bare_ionisation_energy_eV": 5.04, "bare_electron_affinity_eV": 0.13}, "film": {"formula": "Ba3As2O8", "space_group": "R-3m", "lattice_lengths_A": [5.752, 5.752, 21.204], "face": "(01-12)", "cells_in_the_ending": 1, "outer_planes_before_relaxing": "BaO, O at 0.5 Å, As at 1.2 Å, BaO₄ at 2.0 Å", "on_the_relaxed_bare_face": "each element's outermost atom lies at a depth of 0.0 Å for O, 0.5 Å for Ba and 1.2 Å for As", "note": "The lattice lengths are the unstrained crystal's, and the bare levels the strained film's.", "hse06_gap_eV": 6.27, "r2scan_rvv10_gap_without_spin_orbit_coupling_eV": 5.1, "spin_orbit_coupling_included": true, "bare_ionisation_energy_eV": 6.91, "bare_electron_affinity_eV": 0.64}, "fit": "2 cells of Ba₃As₂O₈(01-12) on 1 of La₂O₃(110), with [20-2-1] along [1-1-1], in 90.8 Å² and 204 atoms; the film is strained by +2.6% and −1.5% in the plane and −0.2% along its normal", "values": {"valence_offset_eV": -1.3, "conduction_offset_eV": 0.05, "work_of_separation_J_per_m2": 1.04, "shortest_distance_across_A": 2.36, "interface_dipole_eV": 0.56, "alignment": "between types I and II, as the two conduction edges are nearly level"}, "standard_errors": {"valence_offset_eV": 0.07, "conduction_offset_eV": 0.07, "interface_dipole_eV": 0.01, "shortest_distance_across_A": 0.01}, "definitions": {"valence_offset_eV": "The film's valence edge less the substrate's.", "conduction_offset_eV": "The film's conduction edge less the substrate's.", "work_of_separation_J_per_m2": "The energy to part the interface into two relaxed slabs, with the film still strained.", "shortest_distance_across_A": "The shortest distance between an atom of the substrate and one of the film.", "interface_dipole_eV": "How far joining raises the film's levels against the substrate's, from where a common vacuum level puts them.", "standard_errors": "Rough allowances for tied endings, a field in a slab, charge in r²SCAN's bands or a semimetal's gap on the k-mesh. They aren't statistical, and leave out the method's own error."}, "search": ["the learned potential PET-MAD, with D3's dispersion, relaxed 64 placings of 2 pairs of endings, and has a work of separation of 1.15 J/m² for this one", "La₂O₃ ends, before relaxing and in one cell of its face, in La₃O₄, LaO₂ at 0.4 Å, LaO₃ at 2.0 Å, La₃O₃ at 2.4 Å", "Ba₃As₂O₈ ends, before relaxing and in one cell of its face, in BaO, O at 0.5 Å, As at 1.2 Å, BaO₄ at 2.0 Å"], "other_endings": ["in the same DFT with La₂O₃ ending in LaO₃, La₃O₃ at 0.4 Å, La₃O₄ at 2.2 Å, LaO₂ at 2.5 Å, which ranks 0.01 J/m² behind: valence offset −1.16 eV, conduction offset +0.20 eV, dipole +0.58 eV and work of separation 1.03 J/m², with a bare ionisation energy of 5.17 eV for La₂O₃ and O–La nearest across (its joined cell's furthest atom, of Ba, moved 0.83 Å)", "another pair of endings ties with the first, in this ranking or in the potential's alone, so its values could have come first"], "bonding": "shortest distance across 2.36 Å (O–La, the film's atom first); contacts within 1.17 times their covalent radii and 0.7 Å of both atoms' shortest: O–La 4.4 per nm² at 2.36–2.58 Å, Ba–O 4.4 per nm² at 2.63–3.19 Å", "structure": {"cell_A": [[9.816, 0.0, 0.0], [-3.272, 9.255, 0.0], [0.0, 0.0, 51.2]], "symbols": "O La O O La La O O La O La O O O La La O O O La O La O O La La O O La O La O O O La La O O O La O La O O La La O O La O La O O O La La O O O La O La O O La La O O La O La O O O La La O O O La O La O O La La O O La O La O O O La La O O O La O Ba O As O O Ba O O As O Ba O O Ba O As O O Ba O O As O Ba O O Ba O As O O Ba O O As O Ba O O Ba O As O O Ba O O As O Ba O O Ba O As O O Ba O O As O Ba O O Ba O As O O Ba O O As O Ba O O Ba O As O O Ba O O As O Ba O O Ba O As O O Ba O O As O Ba O", "substrate_atoms": 100, "positions_from_the_learned_potential_A": [[0.89, 4.56, 6.72], [4.71, 0.27, 6.78], [4.1, 2.51, 6.79], [7.11, 6.4, 6.92], [1.66, 2.4, 7.01], [4.95, 6.99, 6.98], [2.65, 7.5, 7.0], [-0.66, 2.12, 7.26], [-1.37, 4.48, 7.17], [2.57, 0.05, 7.33], [1.82, 5.77, 8.5], [5.63, 8.33, 8.66], [5.63, 0.94, 8.75], [4.32, 5.66, 8.71], [4.75, 3.27, 8.88], [-1.8, 7.83, 8.79], [7.13, 3.61, 8.98], [2.26, 3.37, 9.03], [-0.55, 5.78, 8.98], [8.03, 1.32, 9.1], [-0.79, 9.17, 10.58], [4.72, 7.08, 10.68], [2.24, 6.9, 10.64], [-0.53, 2.46, 10.8], [-1.62, 4.64, 10.88], [4.9, 0.01, 10.88], [7.09, 6.81, 10.93], [4.31, 2.36, 11.09], [1.83, 2.19, 11.09], [7.34, 0.05, 11.18], [-1.45, 7.97, 12.63], [7.1, 3.46, 12.7], [4.31, 5.95, 12.72], [-0.55, 5.64, 12.79], [1.82, 6.05, 12.86], [8.37, 1.42, 12.86], [2.23, 3.67, 12.93], [0.9, 8.36, 13.0], [0.9, 0.9, 13.02], [4.72, 3.6, 13.09], [4.17, 9.25, 14.57], [7.99, 4.76, 14.64], [-2.49, 7.17, 14.66], [4.06, 2.02, 14.78], [4.91, 6.94, 14.87], [1.64, 2.31, 14.87], [-0.78, 2.61, 14.96], [2.49, 6.72, 15.08], [1.82, 9.12, 15.09], [5.65, 4.64, 15.17], [8.37, 1.02, 16.64], [2.38, 3.73, 16.71], [-0.9, 5.52, 16.73], [1.04, 0.95, 16.8], [-1.82, 7.83, 16.87], [4.72, 3.21, 16.87], [0.55, 8.24, 16.94], [5.5, 7.94, 17.01], [5.99, 1.17, 17.03], [1.45, 5.92, 17.1], [5.76, 4.56, 18.57], [1.45, 2.45, 18.65], [8.77, 2.27, 18.66], [2.72, 7.07, 18.78], [4.91, 0.0, 18.87], [-1.64, 4.63, 18.87], [3.82, 2.18, 18.96], [-2.23, 6.98, 19.08], [5.09, 6.81, 19.1], [0.78, 4.7, 19.17], [5.08, 3.33, 20.7], [0.52, 8.11, 20.7], [1.07, 1.28, 20.68], [5.99, 0.99, 20.83], [8.36, 1.4, 20.81], [1.82, 6.05, 20.84], [5.52, 8.3, 20.89], [7.42, 3.74, 20.99], [4.14, 5.5, 20.95], [-1.83, 8.22, 21.1], [0.89, 4.59, 22.49], [4.68, 0.1, 22.72], [4.08, 2.45, 22.72], [7.34, 6.66, 22.8], [1.65, 2.29, 22.9], [4.91, 6.88, 22.88], [2.5, 7.25, 22.9], [9.05, 2.09, 22.96], [-1.5, 4.51, 23.12], [-0.95, 9.19, 23.29], [1.86, 5.55, 24.47], [5.66, 8.34, 24.6], [5.58, 0.67, 24.9], [4.23, 5.28, 24.34], [4.66, 3.2, 25.03], [-1.9, 7.82, 24.87], [7.1, 3.42, 24.8], [2.11, 3.27, 24.96], [-0.55, 5.86, 24.97], [7.85, 1.18, 24.67], [4.7, 0.44, 44.48], [0.32, 6.98, 43.97], [5.95, 7.0, 43.79], [3.75, 1.18, 43.29], [2.43, 7.11, 42.44], [0.78, 4.86, 42.43], [3.45, 4.52, 42.28], [-1.75, 6.64, 42.19], [-0.31, 9.18, 42.41], [3.41, 8.18, 41.56], [1.42, 2.71, 40.84], [0.32, 6.86, 40.42], [2.42, 8.85, 40.33], [4.47, 3.88, 39.88], [3.34, 1.25, 39.77], [2.3, 5.55, 39.38], [3.51, 4.62, 38.68], [-1.04, 6.15, 37.99], [0.66, 8.27, 38.04], [3.37, 8.17, 37.84], [4.52, 5.57, 37.7], [2.82, 3.45, 37.66], [-0.03, 7.11, 37.01], [1.16, 6.16, 36.29], [3.43, 1.2, 35.99], [-0.94, 7.87, 35.8], [4.29, 7.42, 35.39], [3.18, 4.83, 35.2], [2.19, 9.14, 34.92], [3.37, 8.19, 34.18], [5.36, 5.09, 33.49], [3.79, 2.59, 33.54], [-0.04, 7.12, 33.34], [1.11, 4.51, 33.2], [2.68, 7.02, 33.16], [6.37, 6.05, 32.51], [7.55, 5.13, 31.73], [3.26, 4.77, 31.54], [5.4, 6.81, 31.33], [0.85, 6.43, 30.82], [3.01, 8.4, 30.75], [-1.38, 8.04, 30.29], [-0.11, 7.15, 29.61], [1.9, 3.96, 28.87], [3.6, 6.15, 29.09], [6.34, 5.96, 29.04], [0.91, 8.21, 28.75], [-0.78, 5.9, 28.69], [2.95, 4.99, 28.04], [4.22, 4.07, 27.38], [-0.4, 4.03, 26.92], [2.06, 5.86, 26.89], [7.97, 5.07, 44.48], [6.87, 2.35, 43.97], [2.68, 2.37, 43.79], [7.02, 5.81, 43.29], [-0.84, 2.48, 42.44], [7.33, 0.23, 42.43], [-3.09, 9.15, 42.28], [4.8, 2.01, 42.19], [6.24, 4.55, 42.41], [0.14, 3.55, 41.56], [4.69, 7.33, 40.84], [6.87, 2.24, 40.42], [-0.85, 4.22, 40.33], [-2.08, 8.51, 39.88], [6.61, 5.88, 39.77], [8.84, 0.92, 39.38], [-3.03, 9.24, 38.68], [5.5, 1.52, 37.99], [7.2, 3.65, 38.04], [0.1, 3.55, 37.84], [1.25, 0.95, 37.7], [6.09, 8.08, 37.66], [6.51, 2.48, 37.01], [7.71, 1.53, 36.29], [6.71, 5.83, 35.99], [5.6, 3.24, 35.8], [1.02, 2.79, 35.39], [9.72, 0.21, 35.2], [-1.08, 4.51, 34.92], [0.1, 3.56, 34.18], [2.09, 0.47, 33.49], [7.06, 7.22, 33.54], [6.51, 2.49, 33.34], [4.38, 9.14, 33.2], [-0.59, 2.39, 33.16], [3.1, 1.42, 32.51], [4.3, 0.49, 31.77], [0.01, 0.16, 31.54], [2.16, 2.18, 31.32], [7.41, 1.74, 30.81], [-0.25, 3.77, 30.68], [5.19, 3.37, 30.3], [6.46, 2.49, 29.6], [5.29, 8.5, 28.57], [0.35, 1.45, 29.14], [3.08, 1.43, 28.94], [7.48, 3.55, 28.76], [5.8, 1.24, 28.66], [9.62, 0.41, 27.92], [-2.14, 8.94, 27.16], [2.92, 8.44, 27.11], [8.75, 1.38, 26.83]], "relaxed_positions_A": [[0.89, 4.56, 6.72], [4.71, 0.27, 6.78], [4.1, 2.51, 6.79], [7.11, 6.4, 6.92], [1.66, 2.4, 7.01], [4.95, 6.99, 6.98], [2.65, 7.5, 7.0], [-0.66, 2.12, 7.26], [-1.37, 4.48, 7.17], [2.57, 0.05, 7.33], [1.82, 5.77, 8.5], [5.63, 8.33, 8.66], [5.63, 0.94, 8.75], [4.32, 5.66, 8.71], [4.75, 3.27, 8.88], [-1.8, 7.83, 8.79], [7.13, 3.61, 8.98], [2.26, 3.37, 9.03], [-0.55, 5.78, 8.98], [8.03, 1.32, 9.1], [-0.79, 9.17, 10.58], [4.72, 7.08, 10.68], [2.24, 6.9, 10.64], [-0.53, 2.46, 10.8], [-1.62, 4.64, 10.88], [4.9, 0.01, 10.88], [7.09, 6.81, 10.93], [4.31, 2.36, 11.09], [1.83, 2.19, 11.09], [7.34, 0.05, 11.18], [-1.45, 7.97, 12.63], [7.1, 3.46, 12.7], [4.31, 5.95, 12.72], [-0.55, 5.64, 12.79], [1.82, 6.05, 12.86], [8.37, 1.42, 12.86], [2.23, 3.67, 12.93], [0.9, 8.36, 13.0], [0.9, 0.9, 13.02], [4.72, 3.6, 13.09], [4.17, 9.25, 14.57], [7.99, 4.76, 14.64], [-2.49, 7.17, 14.66], [4.06, 2.02, 14.78], [4.91, 6.94, 14.87], [1.64, 2.31, 14.87], [-0.78, 2.61, 14.96], [2.49, 6.72, 15.08], [1.82, 9.12, 15.09], [5.65, 4.64, 15.17], [8.37, 1.02, 16.64], [2.38, 3.73, 16.71], [-0.9, 5.52, 16.73], [1.04, 0.95, 16.8], [-1.82, 7.83, 16.87], [4.72, 3.21, 16.87], [0.55, 8.24, 16.94], [5.5, 7.94, 17.01], [5.99, 1.17, 17.03], [1.45, 5.92, 17.1], [5.76, 4.56, 18.57], [1.45, 2.45, 18.65], [8.77, 2.27, 18.66], [2.72, 7.07, 18.78], [4.91, 0.0, 18.87], [-1.64, 4.63, 18.87], [3.82, 2.18, 18.96], [-2.23, 6.98, 19.08], [5.09, 6.81, 19.1], [0.78, 4.7, 19.17], [5.08, 3.33, 20.69], [0.53, 8.11, 20.74], [1.06, 1.28, 20.72], [5.99, 1.0, 20.86], [8.36, 1.41, 20.81], [1.82, 6.06, 20.84], [5.51, 8.3, 20.92], [7.42, 3.75, 21.02], [4.13, 5.51, 20.98], [-1.84, 8.22, 21.1], [0.88, 4.6, 22.53], [4.67, 0.1, 22.72], [4.08, 2.47, 22.76], [7.33, 6.67, 22.85], [1.65, 2.3, 22.92], [4.9, 6.88, 22.9], [2.5, 7.27, 22.94], [9.04, 2.1, 22.99], [-1.5, 4.51, 23.13], [-0.95, 9.21, 23.31], [1.86, 5.55, 24.49], [5.62, 8.32, 24.7], [5.57, 0.69, 24.95], [4.23, 5.27, 24.38], [4.66, 3.19, 25.05], [-1.91, 7.83, 24.89], [7.12, 3.42, 24.86], [2.07, 3.27, 25.01], [-0.56, 5.88, 25.01], [7.84, 1.17, 24.7], [4.71, 0.42, 44.47], [0.34, 6.96, 43.96], [5.97, 6.98, 43.78], [3.77, 1.16, 43.28], [2.45, 7.09, 42.43], [0.8, 4.84, 42.42], [3.47, 4.5, 42.27], [-1.73, 6.62, 42.17], [-0.29, 9.16, 42.39], [3.43, 8.16, 41.55], [1.43, 2.68, 40.83], [0.34, 6.84, 40.41], [2.44, 8.83, 40.32], [4.48, 3.86, 39.87], [3.35, 1.23, 39.76], [2.32, 5.53, 39.37], [3.53, 4.59, 38.67], [-1.03, 6.13, 37.98], [0.68, 8.25, 38.02], [3.39, 8.15, 37.83], [4.54, 5.55, 37.69], [2.83, 3.43, 37.64], [-0.01, 7.08, 37.0], [1.18, 6.14, 36.28], [3.45, 1.18, 35.98], [-0.93, 7.85, 35.79], [4.31, 7.39, 35.38], [3.2, 4.81, 35.19], [2.21, 9.12, 34.91], [3.39, 8.16, 34.17], [5.38, 5.07, 33.48], [3.81, 2.57, 33.53], [-0.02, 7.09, 33.33], [1.13, 4.49, 33.19], [2.69, 7.0, 33.15], [6.39, 6.03, 32.5], [7.59, 5.1, 31.78], [3.28, 4.74, 31.51], [5.43, 6.78, 31.31], [0.88, 6.41, 30.83], [3.02, 8.38, 30.7], [-1.35, 8.02, 30.33], [-0.09, 7.13, 29.62], [1.92, 3.95, 28.91], [3.62, 6.14, 29.12], [6.33, 5.95, 28.98], [0.92, 8.19, 28.76], [-0.78, 5.88, 28.72], [2.96, 4.98, 28.06], [4.23, 4.05, 27.42], [-0.4, 4.03, 26.88], [2.07, 5.86, 26.92], [7.98, 5.05, 44.47], [6.88, 2.33, 43.96], [2.7, 2.35, 43.78], [7.04, 5.79, 43.28], [-0.83, 2.46, 42.43], [7.34, 0.21, 42.42], [-3.07, 9.13, 42.27], [4.81, 1.99, 42.17], [6.25, 4.53, 42.39], [0.15, 3.53, 41.55], [4.71, 7.31, 40.83], [6.88, 2.21, 40.41], [-0.84, 4.2, 40.32], [-2.06, 8.49, 39.87], [6.62, 5.86, 39.76], [8.86, 0.9, 39.37], [-3.01, 9.22, 38.67], [5.52, 1.5, 37.98], [7.22, 3.63, 38.02], [0.12, 3.53, 37.83], [1.27, 0.92, 37.69], [6.11, 8.06, 37.64], [6.53, 2.46, 37.0], [7.72, 1.51, 36.28], [6.72, 5.81, 35.98], [5.62, 3.22, 35.79], [1.03, 2.77, 35.38], [9.74, 0.19, 35.19], [-1.07, 4.49, 34.91], [0.12, 3.54, 34.17], [2.11, 0.44, 33.48], [7.08, 7.19, 33.53], [6.52, 2.47, 33.33], [4.4, 9.12, 33.19], [-0.58, 2.37, 33.15], [3.12, 1.4, 32.5], [4.33, 0.46, 31.81], [0.02, 0.14, 31.5], [2.18, 2.15, 31.3], [7.43, 1.72, 30.83], [-0.24, 3.76, 30.64], [5.22, 3.34, 30.35], [6.48, 2.46, 29.62], [5.31, 8.5, 28.62], [0.37, 1.44, 29.16], [3.09, 1.42, 28.9], [7.48, 3.54, 28.78], [5.82, 1.21, 28.69], [9.63, 0.4, 27.95], [-2.12, 8.93, 27.21], [2.95, 8.43, 27.06], [8.75, 1.37, 26.87]], "largest_force_eV_per_A": 0.075}, "run_times": ["structure search with the learned potential PET-MAD and D3 (204 atoms): 721 s on 16 vCPUs (AMD EPYC).", "r²SCAN+rVV10 potentials and edges of a bulk crystal in our DFT code, 2 runs (13 to 40 atoms): 8 to 14 s each on 16 vCPUs (AMD EPYC).", "HSE06 band edges of a bulk crystal in our DFT code (40 atoms): 18 s on 60 vCPUs (AMD EPYC).", "HSE06 band edges of a bulk crystal in our DFT code (13 atoms): 15 s on 16 vCPUs (AMD EPYC).", "r²SCAN+rVV10 relaxation of a slab in our DFT code, 5 runs (100 to 204 atoms): 83 to 1,798 s each on 16 vCPUs (AMD EPYC, Intel Xeon).", "r²SCAN+rVV10 single point of a slab in our DFT code, 5 runs (100 to 204 atoms): 49 to 441 s each on 16 vCPUs (Intel Xeon)."]}